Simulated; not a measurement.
{"material": "P4/nmm HfSiS(001) on Pa-3 MgTe₂(100)", "family": "metals on semiconductors and insulators", "design": {"substrate": "MgTe2", "film": "HfSiS", "fit": 1}, "method": "One abrupt interface between two stoichiometric slabs in vacuum, at 0 K, with the film strained to the substrate. Indices are on the axes of each space group's standard setting. Each crystal was relaxed beforehand in r²SCAN+rVV10 in VASP. The learned potential PET-MAD ranked its faces and endings, and with D3 chose the arrangement, and but for magnetic metals and some other magnets set the film's thinning and inner displacements and each slab's far face, which DFT holds as they are. r²SCAN+rVV10 in our DFT code (PAW, 480 eV, dipole correction) relaxed up to 6 Å on each side of the interface, and the same atoms of each slab alone, for up to three pairs of endings. The values are those of the pair with the highest work of separation less the cost of its two cuts, which is the potential's less what the bare slabs gain in DFT. Band edges are those of the unstrained bulk crystals in HSE06, plus any spin–orbit shift from r²SCAN in VASP, lined up by the atoms' potentials in each slab's middle, and followed to the interface along any field there.", "check_against_measurements": {"summary": "The barriers were compared with published measurements on 249 pairs, whatever face was measured and with a pair's two barriers related by its measured gap, and were 0.45 eV off for electrons and 0.53 for holes (root mean square), with the largest misses on wide gaps. Their differences between two substrates under one metal beat predicting none, though for electrons only narrowly without the gaps of over 5 eV, but those between two metals on one substrate didn't: they were 0.44 eV off against 0.38, though 70% of those measured at 0.2 eV or more had the right sign. The works were compared with those of 62 pairs, mostly from liquid drops on ceramics or glass and then raised by 28% (the median by which the solid metals' calculated surface energies exceed their liquids' measured surface tensions), and were 0.76 J/m² too high on average, most of all on nitrides, SiC and diamond, and their differences were worse than predicting none (1.04 against 0.54 J/m²). The dipole is unchecked. Where two metals' barriers were calculated to differ by 0.65 eV or more, the measured difference was typically a third of that, so a ranking of metals is the calculation's, and may not hold in real contacts. The 25 electron barriers that were calculated at 0.6 eV or less, with 1.5 eV or more for holes, were 0.5 eV too low on average. About a fifth of the library was added after this comparison: most of its magnets, ordered alloys and semimetals, every crystal of over 24 atoms, and those with Pr, Nd or a noble gas. Eleven electron barriers with those metals, seven of them Cr's, were then 0.77 eV off, or 0.43 without Cr on BN, which was 2.2 eV too low. Three more were stopped unfinished.", "properties": {"electron barrier": {"bar": "missed, with an error in a change of substrate of 0.63 eV, against a bar of 0.40 and 1.31 for predicting no change", "least_change_taken_as_resolved": "0.65 eV"}, "hole barrier": {"bar": "missed, with an error in a change of substrate of 0.80 eV, against a bar of 0.40 and 1.71 for predicting no change", "least_change_taken_as_resolved": "0.8 eV"}}, "failed": {"a barrier's change between two metals on one substrate": "an error of 0.44 eV, against a bar of 0.40 and 0.38 for predicting no change", "work of separation": "an error in a change of 1.04 J/m², against a bar of 0.45 and 0.54 for predicting no change"}}, "known_limit": "Against measurements of liquid metals on crystals with a gap, this method's works of separation did worse than predicting no change. They are those of ideal, clean faces, and can be many times the measured ones, above all on diamond, SiC and nitrides.", "warnings": ["Nothing tests how far the two crystals would react in time, or whether this interface could be grown. Other faces, endings or oxygen contents can give very different values."], "caution": "Some of these results are doubtful; see the notes after them.", "substrate": {"formula": "MgTe2", "space_group": "Pa-3", "lattice_lengths_A": [7.043, 7.043, 7.043], "face": "(100)", "cells_in_the_ending": 1, "outer_planes_before_relaxing": "Te₂, Mg₂ at 0.8 Å, Te₂ at 1.6 Å", "on_the_relaxed_bare_face": "each element's outermost atom lies at a depth of 0.0 Å for Te and 1.1 Å for Mg", "hse06_gap_eV": 1.74, "r2scan_rvv10_gap_without_spin_orbit_coupling_eV": 1.33, "spin_orbit_coupling_included": true, "bare_ionisation_energy_eV": 5.51, "bare_electron_affinity_eV": 3.77}, "film": {"formula": "HfSiS", "space_group": "P4/nmm", "lattice_lengths_A": [3.515, 3.515, 7.999], "face": "(001)", "cells_in_the_ending": 1, "outer_planes_before_relaxing": "S, Hf at 0.9 Å", "on_the_relaxed_bare_face": "each element's outermost atom lies at a depth of 0.0 Å for S, 1.0 Å for Hf and 3.1 Å for Si", "note": "The lattice lengths are the unstrained crystal's, and the bare levels the strained film's.", "bare_work_function_eV": 4.71}, "fit": "4 cells of HfSiS(001) on 1 of MgTe₂(100), with [010] along [010], in 49.6 Å² and 90 atoms; the film is strained by +0.2% and +0.2% in the plane and +0.1% along its normal", "values": {"electron_barrier_eV": 0.63, "hole_barrier_eV": 1.11, "work_of_separation_J_per_m2": 0.37, "shortest_distance_across_A": 3.08, "interface_dipole_eV": 0.31}, "standard_errors": {}, "definitions": {"electron_barrier_eV": "The substrate's conduction edge less the Fermi level.", "hole_barrier_eV": "The Fermi level less the substrate's valence edge.", "work_of_separation_J_per_m2": "The energy to part the interface into two relaxed slabs, with the film still strained.", "shortest_distance_across_A": "The shortest distance between an atom of the substrate and one of the film.", "interface_dipole_eV": "How far joining raises the film's levels against the substrate's, from where a common vacuum level puts them."}, "search": ["the learned potential PET-MAD, with D3's dispersion, relaxed 32 placings, and has a work of separation of 0.34 J/m² for this one", "MgTe₂ ends, before relaxing and in one cell of its face, in Te₂, Mg₂ at 0.8 Å, Te₂ at 1.6 Å", "HfSiS ends, before relaxing and in one cell of its face, in S, Hf at 0.9 Å"], "other_endings": [], "bonding": "shortest distance across 3.08 Å (S–Te, the film's atom first); contacts within 1.17 times their covalent radii and 0.7 Å of both atoms' shortest: Hf–Te 4.0 per nm² at 3.51 Å", "structure": {"cell_A": [[7.043, 0.0, 0.0], [0.0, 7.043, 0.0], [0.0, 0.0, 53.76]], "symbols": "Te Te Mg Mg Te Te Te Te Mg Mg Te Te Te Te Mg Mg Te Te Te Te Mg Mg Te Te Te Te Mg Mg Te Te Te Te Mg Mg Te Te Te Te Mg Mg Te Te S Hf Si Si Hf S S Hf Si Si Hf S S Hf Si Si Hf S S Hf Si Si Hf S S Hf Si Si Hf S S Hf Si Si Hf S S Hf Si Si Hf S S Hf Si Si Hf S", "substrate_atoms": 42, "positions_from_the_learned_potential_A": [[4.35, 6.11, 7.1], [6.22, 2.59, 7.1], [6.91, 7.02, 8.18], [3.66, 3.49, 8.18], [2.73, 0.72, 8.63], [0.8, 4.24, 8.63], [4.34, 4.35, 10.77], [6.22, 0.83, 10.77], [0.04, 3.55, 11.45], [3.48, 0.03, 11.45], [2.72, 2.72, 12.29], [0.8, 6.25, 12.29], [4.32, 6.25, 14.22], [6.25, 2.72, 14.22], [0.0, 0.0, 15.01], [3.52, 3.52, 15.01], [2.72, 0.8, 15.81], [0.8, 4.32, 15.81], [4.32, 4.32, 17.74], [6.25, 0.8, 17.74], [0.0, 3.52, 18.54], [3.52, 0.0, 18.54], [2.72, 2.72, 19.33], [0.8, 6.25, 19.33], [4.32, 6.25, 21.26], [6.25, 2.72, 21.26], [0.0, 0.0, 22.06], [3.52, 3.52, 22.06], [2.72, 0.8, 22.86], [0.8, 4.32, 22.86], [4.32, 4.32, 24.78], [6.25, 0.8, 24.78], [7.0, 3.51, 25.59], [3.56, 7.03, 25.59], [2.69, 2.7, 26.32], [0.83, 6.23, 26.32], [4.33, 6.28, 28.38], [6.23, 2.76, 28.38], [0.12, 0.03, 28.92], [3.4, 3.55, 28.92], [2.79, 0.92, 29.97], [0.73, 4.44, 29.97], [0.0, 4.08, 46.66], [1.76, 5.84, 45.68], [7.04, 5.85, 43.56], [1.76, 4.08, 43.56], [7.04, 4.08, 41.44], [1.76, 5.84, 40.55], [7.04, 4.08, 38.61], [1.76, 5.84, 37.72], [7.04, 5.84, 35.6], [1.76, 4.08, 35.6], [7.03, 4.09, 33.45], [1.77, 5.83, 32.57], [3.52, 4.08, 46.66], [5.28, 5.84, 45.68], [3.52, 5.85, 43.56], [5.28, 4.08, 43.56], [3.52, 4.08, 41.44], [5.28, 5.84, 40.55], [3.52, 4.08, 38.61], [5.28, 5.84, 37.72], [3.52, 5.85, 35.6], [5.28, 4.08, 35.6], [3.54, 4.08, 33.5], [5.27, 5.86, 32.48], [0.0, 0.56, 46.66], [1.76, 2.32, 45.68], [7.04, 2.32, 43.56], [1.76, 0.56, 43.56], [7.04, 0.56, 41.44], [1.76, 2.32, 40.55], [7.04, 0.56, 38.61], [1.76, 2.32, 37.72], [7.04, 2.33, 35.6], [1.76, 0.56, 35.6], [7.02, 0.56, 33.5], [1.75, 2.31, 32.57], [3.52, 0.56, 46.66], [5.28, 2.32, 45.68], [3.52, 2.32, 43.56], [5.28, 0.56, 43.56], [3.52, 0.56, 41.44], [5.28, 2.32, 40.55], [3.52, 0.56, 38.61], [5.28, 2.32, 37.72], [3.52, 2.32, 35.6], [5.28, 0.56, 35.6], [3.53, 0.57, 33.45], [5.29, 2.33, 32.48]], "relaxed_positions_A": [[4.35, 6.11, 7.1], [6.22, 2.59, 7.1], [6.91, 7.02, 8.18], [3.66, 3.49, 8.18], [2.73, 0.72, 8.63], [0.8, 4.24, 8.63], [4.34, 4.35, 10.77], [6.22, 0.83, 10.77], [0.04, 3.55, 11.45], [3.48, 0.03, 11.45], [2.72, 2.72, 12.29], [0.8, 6.25, 12.29], [4.32, 6.25, 14.22], [6.25, 2.72, 14.22], [0.0, 0.0, 15.01], [3.52, 3.52, 15.01], [2.72, 0.8, 15.81], [0.8, 4.32, 15.81], [4.32, 4.32, 17.74], [6.25, 0.8, 17.74], [0.0, 3.52, 18.54], [3.52, 0.0, 18.54], [2.72, 2.72, 19.33], [0.8, 6.25, 19.33], [4.32, 6.25, 21.26], [6.25, 2.72, 21.26], [0.0, 0.0, 22.06], [3.52, 3.52, 22.06], [2.72, 0.8, 22.86], [0.8, 4.32, 22.86], [4.32, 4.32, 24.78], [6.25, 0.8, 24.78], [7.0, 3.51, 25.61], [3.56, 7.03, 25.61], [2.69, 2.72, 26.33], [0.83, 6.24, 26.33], [4.32, 6.29, 28.39], [6.24, 2.77, 28.39], [0.12, 0.05, 28.95], [3.4, 3.57, 28.95], [2.82, 0.93, 30.03], [0.7, 4.45, 30.03], [-0.0, 4.09, 46.69], [1.76, 5.85, 45.71], [7.04, 5.85, 43.59], [1.76, 4.09, 43.59], [7.04, 4.09, 41.47], [1.76, 5.85, 40.58], [7.04, 4.09, 38.64], [1.76, 5.85, 37.75], [7.04, 5.85, 35.6], [1.76, 4.09, 35.6], [7.03, 4.09, 33.45], [1.76, 5.84, 32.57], [3.52, 4.09, 46.69], [5.28, 5.85, 45.71], [3.52, 5.85, 43.59], [5.28, 4.09, 43.59], [3.52, 4.09, 41.47], [5.28, 5.85, 40.58], [3.52, 4.09, 38.64], [5.28, 5.85, 37.75], [3.52, 5.85, 35.6], [5.28, 4.09, 35.6], [3.53, 4.09, 33.49], [5.27, 5.86, 32.48], [-0.0, 0.56, 46.69], [1.76, 2.33, 45.71], [7.04, 2.33, 43.59], [1.76, 0.57, 43.59], [7.04, 0.56, 41.47], [1.76, 2.33, 40.58], [7.04, 0.56, 38.64], [1.76, 2.33, 37.75], [7.04, 2.33, 35.6], [1.76, 0.56, 35.6], [7.03, 0.57, 33.49], [1.76, 2.32, 32.57], [3.52, 0.56, 46.69], [5.28, 2.33, 45.71], [3.52, 2.33, 43.59], [5.28, 0.57, 43.59], [3.52, 0.56, 41.47], [5.28, 2.33, 40.58], [3.52, 0.56, 38.64], [5.28, 2.33, 37.75], [3.52, 2.32, 35.6], [5.28, 0.57, 35.6], [3.53, 0.57, 33.45], [5.29, 2.34, 32.48]], "largest_force_eV_per_A": 0.008}, "notes_on_the_results": {"warnings": ["HfSiS has few states at its Fermi level, which its faces, strain or doping can therefore move, and it's calculated without spin–orbit coupling."]}, "run_times": ["structure search with the learned potential PET-MAD and D3 (90 atoms): 131 s on 16 vCPUs (Intel Xeon).", "r²SCAN+rVV10 potentials and edges of a bulk crystal in our DFT code (12 atoms): 6 s on 16 vCPUs (AMD EPYC).", "HSE06 band edges of a bulk crystal in our DFT code (12 atoms): 18 s on 16 vCPUs (AMD EPYC).", "r²SCAN+rVV10 relaxation of a slab in our DFT code, 3 runs (42 to 90 atoms): 27 to 219 s each on 16 vCPUs (AMD EPYC, Intel Xeon).", "r²SCAN+rVV10 single point of a slab in our DFT code (90 atoms): 327 s on 60 vCPUs (Intel Xeon).", "r²SCAN+rVV10 single point of a slab in our DFT code, 2 runs (42 to 48 atoms): 137 to 154 s each on 16 vCPUs (Intel Xeon)."]}